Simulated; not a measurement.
{"formula": "Nb3P6TeO24", "space_group": "R3", "property": "magnetic ground state among collinear orders", "method": {"name": "r²SCAN", "program": "dft", "known_error": "On insulators without a U in our tests, it told rightly whether a magnet has a net moment or is an antiferromagnet in 124 of 135, missed measured ordered moments by 0.4 μB on average, and gave an order to 9 of 22 that really have none. Its competing phases and elements may have used one too. Put on one zero, their energies agreed within 0.13 meV per atom in nine of ten, but about one magnetic run in fifty ended in another state."}, "notes": ["The moments are spins alone, and a site's is that within a sphere whose radius is about 0.4 of its atom's shortest bond. That holds only a third to three quarters of a 4d or 5d ion's spin.", "A label such as Nb1 counts that element's sites, in the structure's order.", "The values with spin–orbit coupling rest on a further run, with no atom moved and the spins started along c. All the others leave it out."], "caution": "Some of these results are doubtful; see the notes after them.", "values": {"magnetic_order": "ferromagnetic", "kind_of_order_is_decided_in_this_method": true, "net_moment_μB_per_formula_unit": 1.0, "magnetisation_T": 0.024, "site_moments_μB": {"Nb1": 0.42, "Nb2": 0.07}, "with_spin_orbit": {"sizes_of_spin_moments_μB": {"Nb": {"from": 0.02, "to": 0.41}}, "net_spin_moment_μB_per_formula_unit": 0.99}, "without_it_on_the_same_k_points": {"sizes_of_spin_moments_μB": {"Nb": {"from": 0.02, "to": 0.42}}, "net_spin_moment_μB_per_formula_unit": 1.0}, "list_of_orders": [{"order": "parallel spins", "energy_meV_per_magnetic_atom": 0}, {"order": "spins opposed in 2/3 of the Nb1–Nb1 pairs at 8.74 Å and 1/3 at 9.00 Å", "energy_meV_per_magnetic_atom": 1.9}, {"order": "spins opposed in 2/3 of the Nb1–Nb1 pairs at 8.74 Å and 2/3 at 9.00 Å", "energy_meV_per_magnetic_atom": 2.6}, {"order": "spins opposed in 1/3 of the Nb1–Nb1 pairs at 8.74 Å and 5/6 at 9.00 Å", "energy_meV_per_magnetic_atom": 3.4}]}, "structure": {"cell": {"a": 8.745, "c": 22.347}, "sites": [["Nb", "3a", 0, 0, 0], ["Nb", "3a", 0, 0, 0.2158], ["Nb", "3a", 0, 0, 0.4968], ["P", "9b", -0.0025, 0.2804, 0.6065], ["P", "9b", 0.0161, 0.7344, 0.1055], ["Te", "3a", 0, 0, 0.7128], ["O", "9b", 0.0123, 0.1893, 0.5498], ["O", "9b", 0.0194, 0.8306, 0.1636], ["O", "9b", 0.0751, 0.8601, 0.0521], ["O", "9b", 0.0777, 0.8333, 0.7642], ["O", "9b", 0.1449, 0.476, 0.9305], ["O", "9b", 0.1556, 0.6765, 0.1142], ["O", "9b", 0.187, 0.45, 0.325], ["O", "9b", 0.1751, 0.4437, 0.619]], "relaxed_in": "r²SCAN", "starting_structure": "a guess, made by putting other elements into another crystal's structure, and relaxing or resizing it with learned potentials"}, "ground_state": {"method": "r²SCAN", "program": "dft", "energy_above_hull_meV_per_atom": 14}, "notes_on_the_results": {"notes": ["By their coarse meshes of k-points, the list's energies can be several meV off.", "This is the lowest state found from six collinear starts. The list's distances and energies, per magnetic atom, are from rougher runs with fewer k-points, on the structure relaxed from parallel spins. With the full k-points, and relaxed only where that promised a gain, the best other state lies 1.9 meV per magnetic atom higher. The list leaves out further states, from +4.2 up. The atoms that count as magnetic here are 1/3 of the Nb.", "Without a U, the gap in r²SCAN of a compound with moments on an open d shell can be several times too narrow."]}}